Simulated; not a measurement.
{"reaction": "NiCl2 + CH3SH → Ni(CH3S)Cl + HCl", "what": "Protolysis in the gas: the CH3S of CH3SH takes the place of Cl on Ni, and that leaves with its H.", "about": "One reaction of two uncharged molecules in the gas. The first is a precursor for atomic layer or chemical vapour deposition, a fragment of one or the product of its earlier exchanges, and the other a co-reactant, etchant, by-product or radical that it may meet. Such reactions run where doses overlap, and are only analogues of those on a surface. The reaction was listed by rule, so the same pair may react faster in another way, and its molecules may never have been made. Each is taken as a monomer, though some, such as BH3 and many of Al's, dimerise. Formulas show which atoms are joined, and no multiple bonds.", "method": {"program": "PySCF 2.15.1, in Gaussian basis sets with density fitting. Elements beyond Kr have scalar-relativistic core potentials, and lighter ones no relativity.", "search": "The learned potential OrbMol-v2 searched each molecule's shapes, conformers and spins. It sought the path from random guesses with the bonds half made, and by drawing the free molecules together, and followed each saddle down on both sides. Isomers of one complex are taken to interconvert freely.", "structures": "The lowest few forms of each molecule and the lowest path's saddles were relaxed in ωB97X-D3(BJ), in def2-TZVP with def2-SVP on C and H. So were that path's intermediates, and the reactants' complex and the deepest one where the potential binds them by over 34 kJ/mol, in one whole spin. That functional also gave the harmonic vibrations (by finite differences), the dipoles, the Mayer bond orders and the Hirshfeld charges, whose free atoms are spherical, spin-restricted Hartree–Fock ones.", "energies": "Single points on those structures in def2-TZVPD, with no counterpoise correction. ωB97M-V is the main method, and each molecule has the spin that is lowest in it. Open shells are unrestricted, and so is a singlet saddle, pair's complex or molecule with a partly filled d shell, where ωB97X-D3(BJ) finds that lower. Those states were tested for stability only in that functional, from which the others start. The d⁰ molecules of Cr, Ru and Os were tested too, unless a doubt says otherwise, but are taken as open shells only where all four functionals prefer that by 8 kJ/mol or more, since exact exchange favours it. Other singlet molecules are restricted and untested. r²SCAN has no exact exchange, and usually puts barriers too low. Spin–orbit coupling is left out, but for the levels of free O, OH and halogen atoms, which are from separate first-order PBE0 runs in our DFT code.", "CCSD(T)": "On restricted Hartree–Fock orbitals with a frozen core, in def2-TZVPP, plus MP2's change on going to def2-QZVPP. It isn't extrapolated to a complete basis. Transition metals' outer s and p shells, and the d shells of Ga to Br and In to I, are correlated in these valence bases with no counterpoise correction, which overbinds their saddles and complexes (by up to 26 kJ/mol, or 39%, in a few tests in MP2).", "thermal_terms": "Ideal gases at 1 bar, of rigid rotors with unscaled harmonic vibrations, each in one conformer. The entropy of modes under about 100 cm⁻¹ is damped by Grimme's formula. All the methods share these terms.", "rates": "Transition-state theory from the free reactants over each saddle, with Eckart's tunnelling. That is in series with their meeting, as hard spheres 5 Å across, and with the products' parting, by detailed balance with such a meeting (or for a single product, with its falling apart at kT/h). They're forward rates, in the limit of high pressure, with any complex in a steady state. An error of 10 kJ/mol changes one eightfold at 300 °C. The shared entropies' error can be tenfold too, and isn't in the spread."}, "known_errors": ["Against measurements on small molecules, ωB97M-V missed three of our five marks. Its reaction enthalpies are off by 7 kJ/mol on average (8%) in 27 cases with no transition metal, which passed, and by 20 (24%) in 14 with one, which missed. Its 16 rates of abstraction are off threefold on average, which passed. Its 12 other rates are off twentyfold, and their changes between like cases by 106%, which missed. The worst are its only two of transition metals: Ti(NMe2)4 with NH3 is ten million times too slow, for no known reason, and Fe(CO)4 with H2, which changes spin, 20,000 times too fast. Its 20 activation energies are off by 7 kJ/mol (42%), which missed. In that order CCSD(T), which lacks that Ti case, is off by 6%, 16%, elevenfold, eightfold and 21%. Four more cases have no calculated rate. Nearly all the rates are of silanes and germanes, and none is of Mo, W, Ru, Rh or Ir, nor of an exchange between centres, a silylation, an addition to an oxo or a transfer of O.", "In 47 random cases with a rate, most of them small, a separate search from other random starts gave one over ten times higher in 1 (2%), by 300,000 times, and over ten times lower in 2.", "DFT refines only the potential's lowest saddle for a stage, unless that fails. "], "molecules": {"NiCl2": {"spin": "triplet", "reacting_bonds": ["Ni–Cl 2.07 Å, order 1.15"], "charges_e": ["Ni +0.41"], "dipole_D": 0.01, "symmetry_number": 2}, "CH3SH": {"spin": "singlet", "reacting_bonds": ["H–S 1.34 Å, order 0.98"], "dipole_D": 1.59, "symmetry_number": 1}, "Ni(CH3S)Cl": {"spin": "triplet", "reacting_bonds": ["Ni–S 2.10 Å, order 1.25"], "charges_e": ["Ni +0.35"], "dipole_D": 3.39, "symmetry_number": 1}, "HCl": {"spin": "singlet", "reacting_bonds": ["H–Cl 1.28 Å, order 0.99"], "dipole_D": 1.26, "symmetry_number": 1}}, "reaction_enthalpy_at_298_K_kJ_mol": {"ωB97M-V": 37.5, "PW6B95-D3(BJ)": 31.7, "PBE0-D3(BJ)": 27.8, "r²SCAN-D4": 27.2, "CCSD(T)": 36.2, "range": "10.3 kJ/mol, 32% of their mean size", "signs": "agree"}, "of_which_zero_point_kJ_mol": -5.5, "reaction_entropy_at_298_K_J_mol_K": 10.1, "ωB97M-V_reaction_free_energy_at_1_bar_kJ_mol": {"100 °C": 34.2, "200 °C": 33.7, "300 °C": 33.3, "400 °C": 32.9}, "paths": [{"whole_spin": "triplet", "tries": 64, "path": "The lowest found. A lower one may exist.", "stages": [{"no_barrier": "On the potential the free products can fall together into the reactants' complex with no barrier. ωB97X-D3(BJ) single points at 20 places on that approach, from +1 to -149 kJ/mol over those molecules in their lowest spins, show none over 4 kJ/mol, though one between two of them wouldn't show, and that functional and basis tend to bind more than ωB97M-V does."}], "lowest_complexes_found": [{"what": "the reactants' complex", "enthalpy_over_the_free_reactants_at_298_K_kJ_mol": {"ωB97M-V": -92.3, "PW6B95-D3(BJ)": -90.9, "PBE0-D3(BJ)": -98.1, "r²SCAN-D4": -99.5, "range": "8.6 kJ/mol, 9% of their mean size", "signs": "agree"}, "entropy_at_298_K_J_mol_K": -128.1, "parting": ["Ni–Cl 2.13 Å, order 0.98", "H–S 1.34 Å, order 0.95"], "forming": ["Ni–S 2.33 Å, order 0.58", "H–Cl 3.10 Å, order 0.00"], "charge_on_the_first_reactants_atoms_e": -0.31, "spin_on_them": 1.89}]}], "rates": {"no_saddle": "The methods enter only by the reaction's free energy, so their agreement says nothing of the rate's error.", "°C": [100, 200, 300, 400], "log10_rate_constant_cm3_per_molecule_and_s": {"ωB97M-V": [-14.2, -13.1, -12.3, -11.8], "PW6B95-D3(BJ)": [-13.4, -12.4, -11.8, -11.4], "PBE0-D3(BJ)": [-12.8, -12.0, -11.4, -11.1], "r²SCAN-D4": [-12.7, -11.9, -11.4, -11.0], "CCSD(T)": [-14.0, -12.9, -12.2, -11.7], "range": [1.5, 1.2, 0.9, 0.8]}, "ωB97M-V_log10_chance_per_collision": [-4.7, -3.7, -3.0, -2.5], "ωB97M-V_limited_at_300_°C_by": "the products' parting, so this is only a ceiling, and the need to line up can make the real rate far lower"}, "doubts": ["Some of these results are doubtful; see the notes after them."], "notes_on_the_results": {"doubts": ["CCSD(T) is unsure for Ni(CH3S)Cl, whose T1 diagnostic is 0.053."]}, "run_times": ["search over shapes, conformers and spins, with the learned potential OrbMol-v2, 4 runs (2 to 7 atoms): 10 to 21 s each on 4 vCPUs (AMD EPYC, Intel Xeon).", "ωB97X-D3(BJ) relaxations and vibrations, and single points in four functionals, in PySCF, 2 runs (3 to 7 atoms): 596 to 1,677 s each on 16 vCPUs (AMD EPYC).", "ωB97X-D3(BJ) relaxations and vibrations, and single points in four functionals, in PySCF, 2 runs (2 to 6 atoms): 8 to 39 s each on 4 vCPUs (AMD EPYC).", "search for a reaction's path, with the learned potential OrbMol-v2 (9 atoms): 148 s on 16 vCPUs (AMD EPYC).", "ωB97X-D3(BJ) single points along a path, in PySCF (9 atoms): 1,811 s on 8 vCPUs (AMD EPYC).", "ωB97X-D3(BJ) relaxation of a complex, its vibrations, and single points in four functionals, in PySCF (9 atoms): 1,621 s on 8 vCPUs (AMD EPYC).", "CCSD(T) in a triple-zeta basis, and MP2 in that and a quadruple-zeta one, in PySCF (3 atoms): 410 s on 8 vCPUs (AMD EPYC).", "CCSD(T) in a triple-zeta basis, and MP2 in that and a quadruple-zeta one, in PySCF, 2 runs (2 to 6 atoms): 4 to 28 s each on 4 vCPUs (AMD EPYC).", "CCSD(T) in a triple-zeta basis, and MP2 in that and a quadruple-zeta one, in PySCF (7 atoms): 3,165 s on 16 vCPUs (AMD EPYC)."]}